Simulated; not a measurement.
{"property": "how strain changes a point defect's energies", "host": "silicon", "formula": "Si", "defect": "As on a site of Si paired with an interstitial Si", "symbol": "As_Si–Si_i", "method": "Plane-wave PAW DFT, in a supercell of 256 sites with one k-point away from Γ, Gaussian smearing of 0.01 eV and no symmetry, at 0 K and without vibrations, dispersion or spin–orbit coupling. Each charge starts from its own lowest site, structure and spin, which a search of many sites, rebonded shapes and random moves had found in r²SCAN and HSE06, without strain and with an older build. HSE06 relaxed the atoms to 0.005 eV/Å without strain, and to 0.01 at each strain of the series. DD-r²SCAN and r²SCAN each moved the atoms again, without strain. Each method has its own lattice and elastic constants, and its cutoff's middle is 390 eV in HSE06, 450 eV in DD-r²SCAN and 450 eV in r²SCAN. DD-r²SCAN is a dielectric-dependent global hybrid on r²SCAN, whose 8.5% of exact exchange is the inverse of r²SCAN's optical permittivity. G₀W₀ gives only the slope of the host's gap, on r²SCAN's orbitals and lattice and among 6×6×6 k-points, and warned that its gap or screening isn't converged. Each relaxed cell was searched for lower electronic states. A strained one starts from the unstrained structure and magnetic order, so another form may come lower under strain. Dipoles come from the stress less the perfect supercell's, averaged over the defect's own symmetry. Charged formation energies have Kumagai and Oba's correction, with r²SCAN's static permittivity and its slope in the strain. Their dipoles take the band edge's own slope, in place of the program's estimated offset.", "known_error": "Against measurements, and as a share of their mean size, HSE06 missed the volumes of 12 dopants in Si, Ge, GaAs and diamond by 20% on average, the pressure shifts of 16 levels in Si, Ge, GaAs and InP by 19%, and the traceless dipoles of 6 defects in Si and diamond by 26%, with every clear sign right. Most of those levels' shifts are largely the band's own. No other host was checked, and so no oxide or nitride.", "definitions": "Strain and stress are positive in tension. The conventional cell's a lies along x and its b in the plane of x and y, and tensors are listed as xx, yy, zz, yz, xz and xy. The elastic dipole is minus the formation energy's slope in the strain, with the atoms' chemical potentials fixed. The relaxation volume is that energy's slope in the pressure, where 1 Å³ is 6.24 meV/GPa. It's the crystal's change of volume at a fixed number of sites. An atom's listed neighbours are only its nearest, and may leave out bonds that are over about a tenth longer. A charged defect's values depend on where its electrons go, and have the Fermi level tied to the valence band's top unless they name the conduction band. Where a strain splits either edge, dipoles and slopes take its mean, while the series takes the highest valence state and the lowest conduction one. Under biaxial strain the crystal is a film on the named plane with a free face, and under uniaxial stress a bar along the named direction with free sides, both by linear elasticity. Slopes are for the printed orientation under each equivalent plane or direction. The series takes at each sign the one that lowers the energy most, as if the defect could turn. Each charge is oriented and turned by itself, so the difference of two charges' printed slopes needn't be a level's.", "notes": ["At the charge +3: In the search this pair lay above its separated parts at every Fermi level, so it isn't bound, and would last only while they can't move.", "By the search it can also take the charge -1 and 0, at which it wasn't strained."], "host_crystal": {"space_group": "Fd-3m", "a_b_c_Å": {"HSE06": [5.439, 5.439, 5.439], "DD-r²SCAN": [5.438, 5.438, 5.438], "r²SCAN": [5.444, 5.444, 5.444]}, "volume_per_atom_Å3": {"HSE06": 20.11, "DD-r²SCAN": 20.1, "r²SCAN": 20.17}, "bulk_modulus_GPa": {"HSE06": 98, "DD-r²SCAN": 99, "r²SCAN": 97}, "elastic_constants_in_HSE06_GPa": {"C11": 169, "C12": 63, "C44": 81}, "band_gap_eV": {"HSE06": 1.14, "DD-r²SCAN": 1.13, "r²SCAN": 0.77}, "gap_under_pressure_meV_per_GPa": {"HSE06": -17.8, "DD-r²SCAN": -17.0, "r²SCAN": -17.7, "G₀W₀": -15.4}, "dipole_to_add_per_unit_charge_for_the_conduction_band_in_HSE06_eV": [-1.7, -1.7, -1.7, 0.0, 0.0, 0.0]}, "states": [{"charge": 3, "net_spin_μB": 0, "structure_in_HSE06": {"point_group_within_0.04_Å": "mm2", "in_words": "One As has 4 Si at 2.42 to 2.47 Å, and lies on a site of Si, which in the perfect crystal has 4 neighbours at a mean 2.35 Å. One Si lies between the sites, with 5 Si at 2.41 to 2.61 Å and 4 Si at 2.79 Å.", "nearest_atoms_Å": ["As -1.50 0.00 0.00", "Si 1.50 0.00 0.00", "Si 2.74 1.46 -1.46", "Si 2.74 -1.46 1.46", "Si -2.86 1.41 -1.41", "Si -2.86 -1.41 1.41", "Si -0.07 1.42 1.42", "Si -0.07 -1.42 -1.42", "Si 4.10 0.00 0.00", "Si 1.31 2.79 -0.01", "Si 1.31 -0.01 2.79", "Si 1.31 0.01 -2.79", "Si 1.31 -2.79 0.01"]}, "Bader_charges_and_volumes_in_HSE06": "As -1.11 e and 27.1 Å³; Si +0.28 e and 15.0 Å³", "elastic_dipole_eV": {"HSE06": [10.4, 9.4, 9.4, -0.5, 0.0, 0.0], "DD-r²SCAN": [10.4, 9.2, 9.2, -0.5, 0.0, 0.0], "r²SCAN": [10.3, 9.1, 9.1, -0.5, 0.0, 0.0]}, "relaxation_volume_Å3": {"HSE06": 15.9, "DD-r²SCAN": 15.5, "r²SCAN": 15.8}, "relaxation_volume_with_the_Fermi_level_at_the_conduction_band_Å3": {"HSE06": 7.4, "DD-r²SCAN": 7.3, "r²SCAN": 7.3}, "slopes_of_the_formation_energy": {"meV_per_%_of_biaxial_strain": {"(0 0 1), (0 1 0)": {"HSE06": -128, "DD-r²SCAN": -128, "r²SCAN": -127}, "(1 0 0)": {"HSE06": -110, "DD-r²SCAN": -108, "r²SCAN": -107}}, "meV_per_%_of_strain_under_uniaxial_stress": {"[1 1 0], [1 -1 0], [1 0 -1], [1 0 1]": {"HSE06": -60, "DD-r²SCAN": -60, "r²SCAN": -60}, "[0 1 1]": {"HSE06": -47, "DD-r²SCAN": -45, "r²SCAN": -45}, "[0 1 -1]": {"HSE06": -56, "DD-r²SCAN": -56, "r²SCAN": -56}}}}, {"charge": 1, "net_spin_μB": 0, "structure_in_HSE06": {"point_group_within_0.04_Å": "m", "in_words": "One As lies between the sites, with 4 Si at 2.36 to 2.48 Å. One Si lies between the sites, with 1 Si at 2.33 Å, 1 As at 2.41 Å and 4 Si at 2.66 to 2.79 Å. A site of Si, which in the perfect crystal has 4 neighbours at a mean 2.35 Å, is empty, with 4 Si at 2.57 to 2.61 Å from its middle.", "nearest_atoms_Å": ["Si -0.89 -0.30 -0.89", "As 0.81 -0.14 0.81", "Si -1.44 1.90 -1.44", "Si 1.59 1.94 1.59", "Si 1.61 -1.05 -1.35", "Si -1.35 -1.05 1.61", "Si 0.03 -2.26 -2.65", "Si -2.64 -2.26 0.03"]}, "Bader_charges_and_volumes_in_HSE06": "As -0.99 e and 24.8 Å³; Si +0.16 e and 17.5 Å³", "elastic_dipole_eV": {"HSE06": [11.4, 8.4, 11.4, -1.7, 5.7, -1.7], "DD-r²SCAN": [11.6, 8.6, 11.6, -1.8, 6.2, -1.8], "r²SCAN": [11.4, 8.4, 11.4, -1.6, 6.0, -1.6]}, "relaxation_volume_Å3": {"HSE06": 17.1, "DD-r²SCAN": 17.2, "r²SCAN": 17.2}, "relaxation_volume_with_the_Fermi_level_at_the_conduction_band_Å3": {"HSE06": 14.2, "DD-r²SCAN": 14.5, "r²SCAN": 14.3}, "slopes_of_the_formation_energy": {"meV_per_%_of_biaxial_strain": {"(0 0 1), (1 0 0)": {"HSE06": -113, "DD-r²SCAN": -117, "r²SCAN": -114}, "(0 1 0)": {"HSE06": -166, "DD-r²SCAN": -170, "r²SCAN": -166}}, "meV_per_%_of_strain_under_uniaxial_stress": {"[1 1 0], [0 1 1]": {"HSE06": -35, "DD-r²SCAN": -35, "r²SCAN": -36}, "[1 -1 0], [0 1 -1]": {"HSE06": -71, "DD-r²SCAN": -74, "r²SCAN": -71}, "[1 0 -1]": {"HSE06": -17, "DD-r²SCAN": -14, "r²SCAN": -14}, "[1 0 1]": {"HSE06": -139, "DD-r²SCAN": -145, "r²SCAN": -142}}}}], "levels": [{"transition": "(+3/+1)", "notes": ["In r²SCAN it lies outside the gap."], "above_the_valence_band_eV": {"HSE06": 0.13, "DD-r²SCAN": 0.13, "r²SCAN": -0.03}, "growth_of_its_distance_from_the_valence_band_meV_per_GPa": {"HSE06": 4, "DD-r²SCAN": 5, "r²SCAN": 4}, "growth_of_its_distance_from_the_conduction_band_meV_per_GPa": {"HSE06": -21, "DD-r²SCAN": -22, "r²SCAN": -22}}], "agreement_of_the_methods": "Each of the defect's volumes and slopes has 3 methods. Of the 17 that aren't close to zero, they agree on every sign, and their range is a median 3% of the largest size. They agree on the order of the charges' volumes.", "series_in_HSE06": {"hydrostatic_pressure": {"volume_change_%": [-1.5, 0.0, 1.5], "pressure_GPa": [1.52, 0.0, -1.42], "band_gap_eV": [1.109, 1.136, 1.162], "charge_+3": {"change_in_formation_energy_meV": [149, 0, -145], "the_same_at_the_conduction_band_meV": [68, 0, -67], "mean_distance_from_As_to_its_4_nearest_Si_Å": [2.43, 2.443, 2.455], "mean_distance_from_Si_to_its_5_nearest_Si_Å": [2.494, 2.504, 2.513]}, "charge_+1": {"change_in_formation_energy_meV": [158, 0, -155], "the_same_at_the_conduction_band_meV": [131, 0, -129], "mean_distance_from_As_to_its_4_nearest_Si_Å": [2.425, 2.432, 2.44], "mean_distance_from_Si_to_its_1_nearest_Si_Å": [2.318, 2.325, 2.332]}, "(+3/+1)_above_the_valence_band_eV": [0.139, 0.135, 0.129]}, "biaxial_strain_on_(0 0 1)_unless_another_is_named": {"strain_%": [-2.0, -1.0, 0.0, 1.0, 2.0], "stress_GPa": [-3.92, -1.9, 0.0, 1.8, 3.49], "volume_change_per_unit_strain": 1.26, "band_gap_eV": [0.89, 1.015, 1.136, 0.965, 0.799], "rise_of_the_valence_top_beyond_its_mean_slope_meV": [97, 46, 0, 86, 169], "what_spin–orbit_coupling_would_add_to_that_rise_meV": [0, 0, 0, -14, -16], "charge_+3": {"plane": ["(1 0 0)", "(1 0 0)", null, "(0 0 1)", "(0 0 1)"], "change_in_formation_energy_meV": [497, 245, 0, 126, 239], "the_same_at_the_conduction_band_meV": [-241, -118, 0, -387, -772], "mean_distance_from_As_to_its_4_nearest_Si_Å": [2.422, 2.432, 2.443, 2.453, 2.464], "mean_distance_from_Si_to_its_5_nearest_Si_Å": [2.496, 2.5, 2.504, 2.514, 2.524]}, "charge_+1": {"plane": ["(0 0 1)", "(0 0 1)", null, "(0 1 0)", "(0 1 0)"], "change_in_formation_energy_meV": [304, 155, 0, -84, -175], "the_same_at_the_conduction_band_meV": [58, 34, 0, -255, -512], "mean_distance_from_As_to_its_4_nearest_Si_Å": [2.422, 2.427, 2.432, 2.44, 2.446], "mean_distance_from_Si_to_its_1_nearest_Si_Å": [2.308, 2.317, 2.325, 2.326, 2.325]}, "(+3/+1)_above_the_valence_band_eV": [0.038, 0.089, 0.135, 0.03, -0.072], "notes": ["At +2%, (+3/+1) lies in the valence band, so the charge +3 isn't stable in the gap there, though the supercell holds it."]}, "uniaxial_stress_along_[1 1 0]_unless_another_is_named": {"strain_%": [-1.0, 0.0, 1.0], "stress_GPa": [-1.76, 0.0, 1.7], "volume_change_per_unit_strain": 0.59, "band_gap_eV": [1.027, 1.136, 1.048], "rise_of_the_valence_top_beyond_its_mean_slope_meV": [74, 0, 40], "what_spin–orbit_coupling_would_add_to_that_rise_meV": [-13, 0, -5], "charge_+3": {"direction": ["[0 1 1]", null, "[1 1 0]"], "change_in_formation_energy_meV": [267, 0, 56], "the_same_at_the_conduction_band_meV": [-60, 0, -208], "mean_distance_from_As_to_its_4_nearest_Si_Å": [2.437, 2.443, 2.448], "mean_distance_from_Si_to_its_5_nearest_Si_Å": [2.501, 2.504, 2.508]}, "charge_+1": {"direction": ["[1 0 -1]", null, "[1 0 1]"], "change_in_formation_energy_meV": [87, 0, -100], "the_same_at_the_conduction_band_meV": [-22, 0, -188], "mean_distance_from_As_to_its_4_nearest_Si_Å": [2.426, 2.432, 2.432], "mean_distance_from_Si_to_its_1_nearest_Si_Å": [2.323, 2.325, 2.324]}, "(+3/+1)_above_the_valence_band_eV": [0.045, 0.135, 0.057]}}, "run_times": ["HSE06 relaxation and search for lower states of the perfect supercell, in the DFT code (256 atoms): 30 s on one H200.", "HSE06 relaxation and search for lower states, in the DFT code, 2 runs (257 atoms): 38 to 39 s each on one H200.", "HSE06 relaxations and searches for lower states under strain of the perfect supercell, in the DFT code, 3 runs (256 atoms): 59 to 105 s each on one H100.", "HSE06 relaxations and searches for lower states under strain of the perfect supercell, in the DFT code, 5 runs (256 atoms): 56 to 110 s each on one H200.", "HSE06 relaxations and searches for lower states under strain, in the DFT code, 2 runs (257 atoms): 259 to 272 s each on one H200.", "DD-r²SCAN relaxation and search for lower states of the perfect supercell, in the DFT code (256 atoms): 47 s on one H200.", "DD-r²SCAN relaxation and search for lower states, in the DFT code, 2 runs (257 atoms): 52 to 54 s each on one H200.", "r²SCAN relaxation and search for lower states of the perfect supercell, in the DFT code (256 atoms): 158 s on 16 vCPUs (AMD EPYC).", "r²SCAN relaxation and search for lower states, in the DFT code, 2 runs (257 atoms): 333 to 645 s each on 16 vCPUs (Intel Xeon)."]}